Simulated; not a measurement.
{"material": "F-43m GaSb(100) on Pnma MoO₃(100)", "family": "junctions of semiconductors and insulators", "design": {"substrate": "MoO3", "film": "GaSb", "fit": 1}, "method": "One abrupt interface between two stoichiometric slabs in vacuum, at 0 K, with the film strained to the substrate. Indices are on the axes of each space group's standard setting. Each crystal was relaxed beforehand in r²SCAN+rVV10 in VASP. The learned potential PET-MAD ranked its faces and endings, and with D3 chose the arrangement, and but for magnetic metals and some other magnets set the film's thinning and inner displacements and each slab's far face, which DFT holds as they are. r²SCAN+rVV10 in our DFT code (PAW, 480 eV, dipole correction) relaxed up to 6 Å on each side of the interface, and the same atoms of each slab alone, for up to three pairs of endings. The values are those of the pair with the highest work of separation less the cost of its two cuts, which is the potential's less what the bare slabs gain in DFT. Band edges are those of the unstrained bulk crystals in HSE06, plus any spin–orbit shift from r²SCAN in VASP, lined up by the atoms' potentials in each slab's middle, and followed to the interface along any field there.", "check_against_measurements": {"summary": "The valence offsets were compared with published measurements on 103 pairs, whatever face was measured, and the conduction offsets on 40, many of them derived from measured gaps. They were 0.91 and 0.93 eV off (root mean square). Half of the valence offsets were within 0.38 eV, but 19 missed by over 1 eV, and the worst by 3.9 eV. Sorted afterwards, those with a face that is said to be made neutral by a partly filled plane, or with a warning of a field, did no better than predicting no change, and those with a gap of over 6 eV were about 1.2 eV off. The work and the dipole are unchecked. About a fifth of the library was added after this comparison: most of its magnets, ordered alloys and semimetals, every crystal of over 24 atoms, and those with Pr, Nd or a noble gas.", "properties": {"valence offset": {"bar": "missed, with a mean error in a change of 0.92 eV, against a bar of 0.35 and 1.76 for predicting no change", "least_change_taken_as_resolved": "0.95 eV"}, "conduction offset": {"bar": "missed, with a mean error in a change of 0.70 eV, against a bar of 0.35 and 1.42 for predicting no change", "least_change_taken_as_resolved": "0.95 eV"}}}, "known_limit": "Our DFT code often warns that a k-mesh, which is shifted off Γ, lacks the crystal's symmetry. For 107 bulk crystals with that warning, the HSE06 gaps were within 0.1 eV of VASP's. Its effect on the slabs is untested.", "warnings": ["Nothing tests how far the two crystals would react in time, or whether this interface could be grown. Other faces, endings or oxygen contents can give very different values."], "caution": "Some of these results are doubtful; see the notes after them.", "substrate": {"formula": "MoO3", "space_group": "Pnma", "lattice_lengths_A": [13.616, 3.687, 3.901], "face": "(100)", "cells_in_the_ending": 1, "outer_planes_before_relaxing": "O, MoO at 1.8 Å, O at 2.2 Å", "on_the_relaxed_bare_face": "each element's outermost atom lies at a depth of 0.0 Å for O and 1.7 Å for Mo", "hse06_gap_eV": 3.2, "r2scan_rvv10_gap_without_spin_orbit_coupling_eV": 2.25, "spin_orbit_coupling_included": true, "bare_ionisation_energy_eV": 9.58, "bare_electron_affinity_eV": 6.37}, "film": {"formula": "GaSb", "space_group": "F-43m", "lattice_lengths_A": [6.11, 6.11, 6.11], "face": "(100)", "cells_in_the_ending": 2, "outer_planes_before_relaxing": "Ga, Sb₂ at 1.5 Å", "on_the_relaxed_bare_face": "each element's outermost atom lies at a depth of 0.0 Å for Ga and 0.1 Å for Sb", "note": "The lattice lengths are the unstrained crystal's, and the bare levels the strained film's.", "hse06_gap_eV": 0.61, "r2scan_rvv10_gap_without_spin_orbit_coupling_eV": 0.49, "spin_orbit_coupling_included": true, "bare_ionisation_energy_eV": 4.28, "bare_electron_affinity_eV": 3.67}, "fit": "4 cells of GaSb(100) on 5 of MoO₃(100), with [01-1] along [02-1], in 71.9 Å² and 184 atoms; the film is strained by +1.0% and −4.6% in the plane and +1.9% along its normal", "values": {"valence_offset_eV": 3.12, "conduction_offset_eV": 0.53, "work_of_separation_J_per_m2": 0.49, "shortest_distance_across_A": 1.94, "interface_dipole_eV": -2.18, "alignment": "staggered (type II), with the lower conduction edge in MoO₃ and the higher valence edge in GaSb"}, "standard_errors": {"valence_offset_eV": 0.2, "conduction_offset_eV": 0.2, "interface_dipole_eV": 0.2}, "definitions": {"valence_offset_eV": "The film's valence edge less the substrate's.", "conduction_offset_eV": "The film's conduction edge less the substrate's.", "work_of_separation_J_per_m2": "The energy to part the interface into two relaxed slabs, with the film still strained.", "shortest_distance_across_A": "The shortest distance between an atom of the substrate and one of the film.", "interface_dipole_eV": "How far joining raises the film's levels against the substrate's, from where a common vacuum level puts them.", "standard_errors": "Rough allowances for tied endings, a field in a slab, charge in r²SCAN's bands or a semimetal's gap on the k-mesh. They aren't statistical, and leave out the method's own error."}, "search": ["the learned potential PET-MAD, with D3's dispersion, relaxed 32 placings of 2 pairs of endings, and has a work of separation of 0.61 J/m² for this one", "MoO₃ ends, before relaxing and in one cell of its face, in O, MoO at 1.8 Å, O at 2.2 Å", "GaSb(100) is made neutral by a partly filled outer plane, and ends, before relaxing and in 2 cells of its face, in Ga, Sb₂ at 1.5 Å"], "other_endings": ["in the same DFT with GaSb ending in Sb, Ga₂ at 1.5 Å, which ranks 0.28 J/m² behind: valence offset +2.72 eV, conduction offset +0.13 eV, dipole −1.95 eV and work of separation 0.42 J/m², with a bare ionisation energy of 4.90 eV for GaSb and Sb–O nearest across (its joined cell's furthest atom, of Ga, moved 0.85 Å; less sure, for next to no gap in the joined cell and states deep in a bare slab's gap)"], "bonding": "shortest distance across 1.94 Å (Ga–O, the film's atom first); contacts within 1.17 times their covalent radii and 0.7 Å of both atoms' shortest: Ga–O 4.2 per nm² at 1.94–1.97 Å", "structure": {"cell_A": [[-7.374, 3.901, 0.0], [-3.687, -7.803, 0.0], [0.0, 0.0, 57.6]], "symbols": "O Mo O O O O Mo O O Mo O O O O Mo O O Mo O O O O Mo O O Mo O O O O Mo O O Mo O O O O Mo O O Mo O O O O Mo O O Mo O O O O Mo O O Mo O O O O Mo O O Mo O O O O Mo O O Mo O O O O Mo O O Mo O O O O Mo O O Mo O O O O Mo O O Mo O O O O Mo O O Mo O O O O Mo O O Mo O O O O Mo O Ga Sb Sb Ga Ga Sb Sb Ga Ga Sb Sb Ga Ga Sb Sb Ga Ga Sb Sb Ga Ga Sb Sb Ga Ga Sb Sb Ga Ga Sb Sb Ga Ga Sb Sb Ga Ga Sb Sb Ga Ga Sb Sb Ga Ga Sb Sb Ga Ga Sb Sb Ga Ga Sb Sb Ga Ga Sb Sb Ga Ga Sb Sb Ga", "substrate_atoms": 120, "positions_from_the_learned_potential_A": [[-6.45, -3.79, 6.57], [-6.45, -3.62, 8.22], [-6.46, -1.89, 8.44], [-4.61, -3.92, 8.76], [-6.46, 0.0, 10.6], [-4.61, -2.02, 10.9], [-4.61, -0.29, 11.13], [-4.61, -0.13, 12.79], [-6.45, -2.08, 13.39], [-6.45, -2.25, 15.06], [-6.45, -0.08, 15.28], [-4.61, -1.95, 15.59], [-6.45, -1.95, 17.41], [-4.61, -3.82, 17.71], [-4.61, -1.65, 17.94], [-4.61, -1.82, 19.6], [-6.45, -3.77, 20.2], [-6.46, -3.61, 21.84], [-6.44, -1.88, 22.1], [-4.63, -3.89, 22.54], [-6.49, -0.01, 24.18], [-4.6, -1.96, 24.51], [-4.64, -0.23, 24.72], [-4.88, -0.01, 26.39], [-6.45, 0.11, 6.57], [-6.45, 0.28, 8.22], [-6.46, 2.02, 8.44], [-4.61, -0.02, 8.76], [-10.14, -3.9, 10.6], [-4.61, 1.88, 10.9], [-8.3, -4.19, 11.13], [-8.3, -4.04, 12.79], [-6.45, 1.82, 13.39], [-6.45, 1.65, 15.06], [-10.14, -3.98, 15.28], [-4.61, 1.95, 15.59], [-6.45, 1.95, 17.41], [-4.61, 0.08, 17.71], [-4.61, 2.25, 17.94], [-4.61, 2.08, 19.6], [-6.45, 0.13, 20.2], [-6.45, 0.29, 21.85], [-6.45, 2.04, 22.09], [-4.59, 0.01, 22.44], [-10.14, -3.88, 24.14], [-4.6, 1.87, 24.4], [-8.33, -4.22, 24.7], [-8.72, -4.3, 26.41], [-2.77, -3.79, 6.57], [-2.77, -3.62, 8.22], [-2.77, -1.89, 8.44], [-8.3, -0.02, 8.76], [-2.77, 0.0, 10.6], [-8.3, 1.88, 10.9], [-0.92, -0.29, 11.13], [-0.92, -0.13, 12.79], [-2.77, -2.08, 13.39], [-2.77, -2.25, 15.06], [-2.77, -0.08, 15.28], [-8.3, 1.95, 15.59], [-2.77, -1.95, 17.41], [-8.3, 0.08, 17.71], [-0.92, -1.65, 17.94], [-0.92, -1.82, 19.6], [-2.77, -3.77, 20.2], [-2.76, -3.61, 21.86], [-2.77, -1.87, 22.11], [-8.3, -0.01, 22.39], [-2.72, 0.04, 24.47], [-8.29, 1.91, 24.58], [-0.89, -0.28, 24.74], [-0.48, -0.11, 26.46], [-2.77, 0.11, 6.57], [-2.77, 0.28, 8.22], [-6.46, -5.79, 8.44], [-0.93, -0.02, 8.76], [-6.46, -3.9, 10.6], [-4.61, -5.92, 10.9], [-4.61, -4.19, 11.13], [-4.61, -4.04, 12.79], [-6.45, -5.99, 13.39], [-6.45, -6.15, 15.06], [-6.45, -3.98, 15.28], [-4.61, -5.85, 15.59], [-6.45, -5.85, 17.41], [-0.92, 0.08, 17.71], [-4.61, -5.55, 17.94], [-4.61, -5.72, 19.6], [-2.77, 0.13, 20.2], [-2.77, 0.29, 21.85], [-6.44, -5.77, 22.11], [-0.95, 0.02, 22.51], [-6.46, -3.91, 24.48], [-4.56, -5.84, 24.73], [-4.56, -4.11, 24.7], [-4.33, -3.68, 26.41], [-10.14, -3.79, 6.57], [-10.14, -3.62, 8.22], [-2.77, -5.79, 8.44], [-8.3, -3.92, 8.76], [-2.77, -3.9, 10.6], [-8.3, -2.02, 10.9], [-8.3, -0.29, 11.13], [-8.3, -0.13, 12.79], [-10.14, -2.08, 13.39], [-10.14, -2.25, 15.06], [-2.77, -3.98, 15.28], [-8.3, -1.95, 15.59], [-2.77, -5.85, 17.41], [-8.3, -3.82, 17.71], [-8.3, -1.65, 17.94], [-8.3, -1.82, 19.6], [-10.14, -3.77, 20.2], [-10.15, -3.61, 21.86], [-2.79, -5.77, 22.08], [-8.28, -3.88, 22.47], [-2.73, -3.89, 24.16], [-8.31, -2.09, 24.65], [-8.3, -0.33, 24.72], [-8.4, -0.06, 26.38], [-8.23, -0.77, 51.03], [-3.05, -3.54, 50.87], [-6.04, -1.91, 50.87], [-5.47, 0.2, 49.26], [-7.31, -3.7, 49.28], [-5.48, -4.68, 47.64], [-3.62, -0.76, 47.64], [-2.7, 1.18, 46.13], [-4.55, -2.72, 46.13], [-2.7, -3.7, 44.54], [-6.39, -1.75, 44.54], [-3.63, -5.65, 43.02], [-1.78, -1.75, 43.02], [-5.47, -4.67, 41.43], [-3.63, -0.77, 41.43], [-8.23, -0.77, 39.91], [-4.55, -2.72, 39.91], [-2.7, -3.7, 38.32], [-6.39, -1.75, 38.32], [-3.63, -5.65, 36.79], [-7.31, -3.7, 36.79], [-5.47, -4.67, 35.21], [-3.63, -0.77, 35.21], [-8.23, -0.77, 33.68], [-4.55, -2.72, 33.68], [-2.7, -3.68, 32.12], [-6.37, -1.72, 32.09], [-5.36, 0.17, 30.46], [-7.42, -3.63, 30.56], [-5.8, -5.08, 29.09], [-3.42, -0.69, 28.86], [-4.48, -3.03, 28.19], [-2.7, 1.18, 51.03], [-4.89, 2.31, 50.87], [-0.51, 0.04, 50.87], [-3.63, -5.65, 49.26], [-1.78, -1.75, 49.28], [-7.33, 1.17, 47.64], [-9.15, -2.71, 47.64], [-8.23, -0.77, 46.13], [-6.39, 3.13, 46.13], [-4.55, 2.16, 44.54], [-0.86, 0.2, 44.54], [-5.47, 0.2, 43.02], [-7.31, -3.7, 43.02], [-7.31, 1.18, 41.43], [-9.16, -2.72, 41.43], [-2.7, 1.18, 39.91], [-6.39, 3.13, 39.91], [-4.55, 2.16, 38.32], [-0.86, 0.2, 38.32], [-5.47, 0.2, 36.79], [-1.78, -1.75, 36.79], [-7.31, 1.18, 35.21], [-9.16, -2.72, 35.21], [-2.7, 1.18, 33.68], [-6.39, 3.13, 33.68], [-4.56, 2.15, 32.1], [-0.86, 0.18, 32.13], [-3.7, -5.62, 30.6], [-1.69, -1.78, 30.54], [-7.27, 1.1, 28.89], [-9.07, -2.26, 29.02], [-10.13, -4.35, 27.8]], "relaxed_positions_A": [[-6.45, -3.79, 6.57], [-6.45, -3.62, 8.22], [-6.46, -1.89, 8.44], [-4.61, -3.92, 8.76], [-6.46, 0.0, 10.6], [-4.61, -2.02, 10.9], [-4.61, -0.29, 11.13], [-4.61, -0.13, 12.79], [-6.45, -2.08, 13.39], [-6.45, -2.25, 15.06], [-6.45, -0.08, 15.28], [-4.61, -1.95, 15.59], [-6.45, -1.95, 17.41], [-4.61, -3.82, 17.71], [-4.61, -1.65, 17.94], [-4.61, -1.82, 19.6], [-6.45, -3.77, 20.2], [-6.44, -3.61, 21.86], [-6.44, -1.88, 22.07], [-4.61, -3.86, 22.47], [-6.49, -0.05, 24.14], [-4.57, -1.92, 24.52], [-4.63, -0.12, 24.72], [-4.87, 0.05, 26.38], [-6.45, 0.11, 6.57], [-6.45, 0.28, 8.22], [-6.46, 2.02, 8.44], [-4.61, -0.02, 8.76], [-10.14, -3.9, 10.6], [-4.61, 1.88, 10.9], [-8.3, -4.19, 11.13], [-8.3, -4.04, 12.79], [-6.45, 1.82, 13.39], [-6.45, 1.65, 15.06], [-10.14, -3.98, 15.28], [-4.61, 1.95, 15.59], [-6.45, 1.95, 17.41], [-4.61, 0.08, 17.71], [-4.61, 2.25, 17.94], [-4.61, 2.08, 19.6], [-6.45, 0.13, 20.2], [-6.45, 0.3, 21.86], [-6.45, 2.04, 22.07], [-4.59, 0.04, 22.39], [-10.15, -3.92, 24.1], [-4.58, 1.89, 24.41], [-8.31, -4.12, 24.7], [-8.71, -4.27, 26.39], [-2.77, -3.79, 6.57], [-2.77, -3.62, 8.22], [-2.77, -1.89, 8.44], [-8.3, -0.02, 8.76], [-2.77, 0.0, 10.6], [-8.3, 1.88, 10.9], [-0.92, -0.29, 11.13], [-0.92, -0.13, 12.79], [-2.77, -2.08, 13.39], [-2.77, -2.25, 15.06], [-2.77, -0.08, 15.28], [-8.3, 1.95, 15.59], [-2.77, -1.95, 17.41], [-8.3, 0.08, 17.71], [-0.92, -1.65, 17.94], [-0.92, -1.82, 19.6], [-2.77, -3.77, 20.2], [-2.75, -3.59, 21.86], [-2.75, -1.85, 22.08], [-8.3, 0.02, 22.38], [-2.7, 0.03, 24.32], [-8.29, 1.93, 24.6], [-0.88, -0.22, 24.72], [-0.5, -0.08, 26.45], [-2.77, 0.11, 6.57], [-2.77, 0.28, 8.22], [-6.46, -5.79, 8.44], [-0.93, -0.02, 8.76], [-6.46, -3.9, 10.6], [-4.61, -5.92, 10.9], [-4.61, -4.19, 11.13], [-4.61, -4.04, 12.79], [-6.45, -5.99, 13.39], [-6.45, -6.15, 15.06], [-6.45, -3.98, 15.28], [-4.61, -5.85, 15.59], [-6.45, -5.85, 17.41], [-0.92, 0.08, 17.71], [-4.61, -5.55, 17.94], [-4.61, -5.72, 19.6], [-2.77, 0.13, 20.2], [-2.77, 0.3, 21.86], [-6.44, -5.76, 22.08], [-0.93, 0.05, 22.46], [-6.43, -3.91, 24.33], [-4.56, -5.8, 24.71], [-4.56, -4.03, 24.71], [-4.34, -3.71, 26.43], [-10.14, -3.79, 6.57], [-10.14, -3.62, 8.22], [-2.77, -5.79, 8.44], [-8.3, -3.92, 8.76], [-2.77, -3.9, 10.6], [-8.3, -2.02, 10.9], [-8.3, -0.29, 11.13], [-8.3, -0.13, 12.79], [-10.14, -2.08, 13.39], [-10.14, -2.25, 15.06], [-2.77, -3.98, 15.28], [-8.3, -1.95, 15.59], [-2.77, -5.85, 17.41], [-8.3, -3.82, 17.71], [-8.3, -1.65, 17.94], [-8.3, -1.82, 19.6], [-10.14, -3.77, 20.2], [-10.14, -3.6, 21.86], [-2.77, -5.76, 22.06], [-8.28, -3.86, 22.45], [-2.73, -3.91, 24.14], [-8.31, -2.06, 24.7], [-8.29, -0.25, 24.75], [-8.32, 0.0, 26.42], [-8.33, -0.85, 50.99], [-3.14, -3.61, 50.82], [-6.14, -1.98, 50.82], [-5.57, 0.13, 49.22], [-7.41, -3.77, 49.23], [-5.58, -4.76, 47.59], [-3.71, -0.83, 47.6], [-2.8, 1.11, 46.08], [-4.64, -2.8, 46.08], [-2.8, -3.77, 44.5], [-6.49, -1.82, 44.5], [-3.72, -5.72, 42.97], [-1.88, -1.82, 42.97], [-5.57, -4.74, 41.38], [-3.72, -0.84, 41.38], [-8.33, -0.84, 39.86], [-4.64, -2.8, 39.86], [-2.8, -3.77, 38.27], [-6.49, -1.82, 38.27], [-3.72, -5.72, 36.75], [-7.41, -3.77, 36.75], [-5.57, -4.74, 35.16], [-3.72, -0.84, 35.16], [-8.33, -0.84, 33.64], [-4.64, -2.8, 33.64], [-2.8, -3.75, 32.08], [-6.46, -1.8, 32.05], [-5.31, 0.0, 30.47], [-7.47, -3.71, 30.49], [-5.89, -5.15, 28.93], [-3.41, -0.71, 28.78], [-4.54, -3.05, 28.24], [-2.8, 1.1, 50.99], [-4.99, 2.24, 50.82], [-0.61, -0.03, 50.82], [-3.72, -5.72, 49.22], [-1.88, -1.82, 49.23], [-7.42, 1.1, 47.59], [-9.24, -2.78, 47.6], [-8.33, -0.84, 46.08], [-6.49, 3.06, 46.08], [-4.64, 2.08, 44.5], [-0.96, 0.13, 44.5], [-5.56, 0.13, 42.97], [-7.41, -3.77, 42.97], [-7.41, 1.11, 41.38], [-9.25, -2.79, 41.38], [-2.8, 1.11, 39.86], [-6.49, 3.06, 39.86], [-4.64, 2.08, 38.27], [-0.96, 0.13, 38.27], [-5.56, 0.13, 36.75], [-1.88, -1.82, 36.75], [-7.41, 1.11, 35.16], [-9.25, -2.79, 35.16], [-2.8, 1.11, 33.64], [-6.49, 3.06, 33.64], [-4.67, 2.11, 32.03], [-0.93, 0.16, 32.07], [-3.82, -5.65, 30.53], [-1.82, -1.83, 30.55], [-7.18, 1.24, 29.05], [-9.11, -2.24, 29.02], [-10.15, -4.29, 27.74]], "largest_force_eV_per_A": 0.065}, "notes_on_the_results": {"warnings": ["GaSb's bare levels, and so the dipole, are those of its partly filled plane, and may be far from a real surface's. So may the line-up, where the crystals hardly bond.", "In r²SCAN's narrower gaps the two crystals' bands overlap, so charge that passes between them may make the offsets too small.", "Alone, the slab of GaSb has rearranged, moving an atom of Ga by 1.3 Å. Its bare levels are that slab's, and the work is measured against it."]}, "run_times": ["structure search with the learned potential PET-MAD and D3 (184 atoms): 375 s on 16 vCPUs (AMD EPYC).", "r²SCAN+rVV10 potentials and edges of a bulk crystal in our DFT code, 2 runs (2 to 16 atoms): 4 to 6 s each on 16 vCPUs (AMD EPYC).", "HSE06 band edges of a bulk crystal in our DFT code, 2 runs (2 to 16 atoms): 8 to 13 s each on 16 vCPUs (AMD EPYC, Intel Xeon).", "r²SCAN+rVV10 relaxation of a slab in our DFT code, 6 runs (64 to 184 atoms): 110 to 2,238 s each on 16 vCPUs (AMD EPYC, Intel Xeon).", "r²SCAN+rVV10 single point of a slab in our DFT code, 2 runs (184 atoms): 323 to 374 s each on 60 vCPUs (AMD EPYC, Intel Xeon).", "r²SCAN+rVV10 single point of a slab in our DFT code, 3 runs (64 to 120 atoms): 66 to 206 s each on 16 vCPUs (AMD EPYC, Intel Xeon)."]}